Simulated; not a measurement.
{"material": "R-3 La₄Ti₃O₁₂(01-12) on P4₂/mnm TiO₂(101)", "family": "junctions of semiconductors and insulators", "design": {"substrate": "TiO2", "film": "La4Ti3O12", "fit": 1}, "method": "One abrupt interface between two stoichiometric slabs in vacuum, at 0 K, with the film strained to the substrate. Indices are on the axes of each space group's standard setting. Each crystal was relaxed beforehand in r²SCAN+rVV10 in VASP. The learned potential PET-MAD ranked its faces and endings, and with D3 chose the arrangement, and but for magnetic metals and some other magnets set the film's thinning and inner displacements and each slab's far face, which DFT holds as they are. r²SCAN+rVV10 in our DFT code (PAW, 480 eV, dipole correction) relaxed up to 6 Å on each side of the interface, and the same atoms of each slab alone, for up to three pairs of endings. The values are those of the pair with the highest work of separation less the cost of its two cuts, which is the potential's less what the bare slabs gain in DFT. Band edges are those of the unstrained bulk crystals in HSE06, plus any spin–orbit shift from r²SCAN in VASP, lined up by the atoms' potentials in each slab's middle, and followed to the interface along any field there.", "check_against_measurements": {"summary": "The valence offsets were compared with published measurements on 103 pairs, whatever face was measured, and the conduction offsets on 40, many of them derived from measured gaps. They were 0.91 and 0.93 eV off (root mean square). Half of the valence offsets were within 0.38 eV, but 19 missed by over 1 eV, and the worst by 3.9 eV. Sorted afterwards, those with a face that is said to be made neutral by a partly filled plane, or with a warning of a field, did no better than predicting no change, and those with a gap of over 6 eV were about 1.2 eV off. The work and the dipole are unchecked. About a fifth of the library was added after this comparison: most of its magnets, ordered alloys and semimetals, every crystal of over 24 atoms, and those with Pr, Nd or a noble gas.", "properties": {"valence offset": {"bar": "missed, with a mean error in a change of 0.92 eV, against a bar of 0.35 and 1.76 for predicting no change", "least_change_taken_as_resolved": "0.95 eV"}, "conduction offset": {"bar": "missed, with a mean error in a change of 0.70 eV, against a bar of 0.35 and 1.42 for predicting no change", "least_change_taken_as_resolved": "0.95 eV"}}}, "known_limit": "Our DFT code often warns that a k-mesh, which is shifted off Γ, lacks the crystal's symmetry. For 107 bulk crystals with that warning, the HSE06 gaps were within 0.1 eV of VASP's. Its effect on the slabs is untested.", "warnings": ["Nothing tests how far the two crystals would react in time, or whether this interface could be grown. Other faces, endings or oxygen contents can give very different values."], "caution": "Some of these results are doubtful; see the notes after them.", "substrate": {"formula": "TiO2", "space_group": "P4_2/mnm", "lattice_lengths_A": [4.587, 4.587, 2.957], "face": "(101)", "cells_in_the_ending": 1, "outer_planes_before_relaxing": "O₂, Ti₂ at 0.8 Å, O₂ at 1.5 Å, O₂ at 2.5 Å", "on_the_relaxed_bare_face": "each element's outermost atom lies at a depth of 0.0 Å for O and 0.8 Å for Ti", "hse06_gap_eV": 3.37, "r2scan_rvv10_gap_without_spin_orbit_coupling_eV": 2.21, "spin_orbit_coupling_included": false, "bare_ionisation_energy_eV": 7.54, "bare_electron_affinity_eV": 4.16}, "film": {"formula": "La4Ti3O12", "space_group": "R-3", "lattice_lengths_A": [5.55, 5.55, 26.082], "face": "(01-12)", "cells_in_the_ending": 1, "outer_planes_before_relaxing": "LaO, LaO at 0.6 Å, O₂ at 0.9 Å, TiO at 1.3 Å", "on_the_relaxed_bare_face": "each element's outermost atom lies at a depth of 0.0 Å for O, 0.2 Å for La and 1.1 Å for Ti", "note": "The lattice lengths are the unstrained crystal's, and the bare levels the strained film's.", "hse06_gap_eV": 4.5, "r2scan_rvv10_gap_without_spin_orbit_coupling_eV": 3.38, "spin_orbit_coupling_included": true, "bare_ionisation_energy_eV": 5.36, "bare_electron_affinity_eV": 0.86}, "fit": "1 cell of La₄Ti₃O₁₂(01-12) on 2 of TiO₂(101), with [2-1-10] along [10-1], in 50.1 Å² and 172 atoms; the film is strained by −1.0% and −1.7% in the plane and +1.4% along its normal", "values": {"valence_offset_eV": -0.53, "conduction_offset_eV": 0.6, "work_of_separation_J_per_m2": 1.79, "shortest_distance_across_A": 1.82, "interface_dipole_eV": -2.71, "alignment": "straddling (type I), with the lower conduction edge in TiO₂ and the higher valence edge in TiO₂"}, "standard_errors": {}, "definitions": {"valence_offset_eV": "The film's valence edge less the substrate's.", "conduction_offset_eV": "The film's conduction edge less the substrate's.", "work_of_separation_J_per_m2": "The energy to part the interface into two relaxed slabs, with the film still strained.", "shortest_distance_across_A": "The shortest distance between an atom of the substrate and one of the film.", "interface_dipole_eV": "How far joining raises the film's levels against the substrate's, from where a common vacuum level puts them."}, "search": ["the learned potential PET-MAD, with D3's dispersion, relaxed 32 placings, and has a work of separation of 1.90 J/m² for this one", "TiO₂ ends, before relaxing and in one cell of its face, in O₂, Ti₂ at 0.8 Å, O₂ at 1.5 Å, O₂ at 2.5 Å", "La₄Ti₃O₁₂ ends, before relaxing and in one cell of its face, in LaO, LaO at 0.6 Å, O₂ at 0.9 Å, TiO at 1.3 Å"], "other_endings": [], "bonding": "shortest distance across 1.82 Å (O–Ti, the film's atom first); contacts within 1.17 times their covalent radii and 0.7 Å of both atoms' shortest: O–Ti 4.0 per nm² at 1.82–1.98 Å, La–O 10.0 per nm² at 2.38–3.06 Å", "structure": {"cell_A": [[0.0, 5.458, 0.0], [-9.175, 0.0, 0.0], [0.0, 0.0, 51.2]], "symbols": "O O Ti Ti O O O O Ti Ti O O O O Ti Ti O O O O Ti Ti O O O O Ti Ti O O O O Ti Ti O O O O Ti Ti O O O O Ti Ti O O O O Ti Ti O O O O Ti Ti O O O O Ti Ti O O O O Ti Ti O O O O Ti Ti O O O O Ti Ti O O O O Ti Ti O O O O Ti Ti O O La O O La O O Ti O O Ti O O Ti O O La O O La La O O La O O Ti O O Ti O O Ti O O La O O La La O O La O O Ti O O Ti O O Ti O O La O O La La O O La O O Ti O O Ti O O Ti O O La O O La", "substrate_atoms": 96, "positions_from_the_learned_potential_A": [[-3.26, 4.52, 6.83], [-3.63, 1.8, 6.83], [-4.36, 0.34, 7.64], [-2.52, 3.07, 7.64], [-1.39, 1.43, 8.28], [-0.9, 4.16, 8.28], [-3.22, 2.94, 9.31], [-3.66, 0.21, 9.31], [-4.69, 4.09, 9.99], [-2.19, 1.36, 9.99], [-1.38, 5.3, 10.78], [-0.91, 2.57, 10.78], [-3.18, 1.35, 11.75], [-3.7, 4.08, 11.75], [-4.59, 2.55, 12.51], [-2.29, 5.28, 12.51], [-1.4, 3.73, 13.27], [-0.9, 1.0, 13.27], [-3.19, 5.24, 14.24], [-3.69, 2.51, 14.24], [-4.59, 0.95, 15.0], [-2.29, 3.68, 15.0], [-1.4, 2.12, 15.76], [-0.9, 4.85, 15.76], [-3.19, 3.63, 16.73], [-3.69, 0.91, 16.73], [-4.59, 4.81, 17.49], [-2.29, 2.08, 17.49], [-1.4, 0.52, 18.24], [-0.9, 3.25, 18.24], [-3.19, 2.03, 19.22], [-3.69, 4.76, 19.22], [-4.59, 3.2, 19.97], [-2.29, 0.48, 19.97], [-1.42, 4.39, 20.72], [-0.86, 1.66, 20.72], [-3.23, 0.44, 21.68], [-3.72, 3.15, 21.69], [-4.69, 1.61, 22.51], [-2.43, 4.36, 22.35], [-1.36, 2.78, 23.08], [-0.95, 0.06, 23.15], [-3.18, 4.23, 24.12], [-3.66, 1.56, 24.15], [-4.43, 5.34, 25.03], [-2.15, 2.58, 24.65], [-1.25, 1.3, 25.69], [-1.11, 3.89, 25.62], [-7.84, 4.52, 6.83], [-8.21, 1.8, 6.83], [-8.95, 0.34, 7.64], [-7.11, 3.07, 7.64], [-5.98, 1.43, 8.28], [-5.49, 4.16, 8.28], [-7.81, 2.94, 9.31], [-8.25, 0.21, 9.31], [-0.11, 4.09, 9.99], [-6.77, 1.36, 9.99], [-5.97, 5.3, 10.78], [-5.5, 2.57, 10.78], [-7.77, 1.35, 11.75], [-8.28, 4.08, 11.75], [0.0, 2.55, 12.51], [-6.88, 5.28, 12.51], [-5.98, 3.73, 13.27], [-5.49, 1.0, 13.27], [-7.78, 5.24, 14.24], [-8.28, 2.51, 14.24], [0.0, 0.95, 15.0], [-6.88, 3.68, 15.0], [-5.98, 2.12, 15.76], [-5.49, 4.85, 15.76], [-7.78, 3.63, 16.73], [-8.28, 0.91, 16.73], [0.0, 4.81, 17.49], [-6.88, 2.08, 17.49], [-5.98, 0.52, 18.24], [-5.49, 3.25, 18.24], [-7.78, 2.03, 19.22], [-8.28, 4.76, 19.22], [0.0, 3.2, 19.97], [-6.88, 0.48, 19.97], [-6.0, 4.38, 20.79], [-5.51, 1.66, 20.75], [-7.76, 0.44, 21.74], [-8.26, 3.21, 21.74], [-8.98, 1.67, 22.48], [-6.83, 4.38, 22.55], [-6.01, 2.79, 23.26], [-5.47, 0.04, 23.19], [-7.82, 4.39, 24.45], [-8.3, 1.6, 24.24], [-0.3, 5.32, 24.78], [-6.78, 2.62, 25.11], [-5.92, 1.11, 25.54], [-5.49, 3.96, 25.67], [-1.63, 2.7, 44.22], [-1.23, 5.11, 44.37], [-6.1, 1.25, 44.03], [-7.91, 5.25, 43.78], [-8.57, 2.75, 43.78], [-5.93, 4.03, 43.48], [-5.05, 2.45, 43.3], [-3.42, 1.18, 43.46], [-3.3, 3.77, 42.93], [-2.23, 5.38, 42.74], [-1.11, 1.45, 42.26], [-0.84, 4.06, 41.92], [-8.63, 2.54, 41.91], [-7.71, 0.92, 41.74], [-5.12, 2.17, 41.49], [-5.4, 5.21, 41.42], [-7.45, 3.76, 41.19], [-2.82, 0.09, 40.81], [-2.79, 2.56, 40.69], [-0.0, 5.25, 40.01], [-0.01, 2.25, 39.9], [-4.51, 4.03, 39.51], [-6.51, 2.54, 39.29], [-6.8, 0.13, 39.21], [-4.28, 1.4, 38.95], [-3.34, 5.26, 38.75], [-1.96, 3.74, 38.72], [-1.75, 1.0, 38.21], [-0.58, 2.53, 38.07], [-8.58, 4.06, 37.93], [-8.37, 1.33, 37.42], [-6.99, 5.26, 37.38], [-6.05, 3.67, 37.18], [-3.53, 4.93, 36.92], [-3.82, 2.52, 36.85], [-5.84, 1.01, 36.58], [-1.05, 2.84, 36.18], [-1.15, 5.27, 36.13], [-7.54, 2.53, 35.44], [-7.63, 4.96, 35.38], [-2.85, 1.32, 34.99], [-4.86, 5.27, 34.72], [-5.15, 2.86, 34.64], [-2.63, 4.13, 34.38], [-1.69, 2.53, 34.18], [-0.31, 1.01, 34.15], [-0.1, 3.73, 33.64], [-8.11, 5.26, 33.5], [-6.93, 1.33, 33.36], [-6.73, 4.05, 32.85], [-5.34, 2.53, 32.81], [-4.4, 0.94, 32.61], [-1.89, 2.18, 32.37], [-2.14, 5.21, 32.28], [-4.17, 3.76, 32.07], [-8.66, 0.12, 31.67], [-8.68, 2.54, 31.51], [-5.9, 5.23, 30.87], [-5.93, 2.28, 30.83], [-1.19, 4.01, 30.42], [-3.23, 2.41, 30.24], [-3.5, 0.02, 30.0], [-1.09, 1.37, 29.77], [-0.07, 5.26, 29.62], [-7.79, 3.82, 29.66], [-7.68, 1.05, 29.31], [-6.46, 2.42, 28.95], [-5.38, 4.06, 28.66], [-5.22, 1.24, 28.44], [-3.77, 4.92, 28.25], [-2.78, 3.42, 28.16], [-0.11, 5.08, 27.8], [-0.61, 2.59, 27.62], [-3.56, 0.21, 26.61], [-7.43, 2.71, 27.02], [-6.96, 5.23, 27.18]], "relaxed_positions_A": [[-3.26, 4.52, 6.83], [-3.63, 1.8, 6.83], [-4.36, 0.34, 7.64], [-2.52, 3.07, 7.64], [-1.39, 1.43, 8.28], [-0.9, 4.16, 8.28], [-3.22, 2.94, 9.31], [-3.66, 0.21, 9.31], [-4.69, 4.09, 9.99], [-2.19, 1.36, 9.99], [-1.38, 5.3, 10.78], [-0.91, 2.57, 10.78], [-3.18, 1.35, 11.75], [-3.7, 4.08, 11.75], [-4.59, 2.55, 12.51], [-2.29, 5.28, 12.51], [-1.4, 3.73, 13.27], [-0.9, 1.0, 13.27], [-3.19, 5.24, 14.24], [-3.69, 2.51, 14.24], [-4.59, 0.95, 15.0], [-2.29, 3.68, 15.0], [-1.4, 2.12, 15.76], [-0.9, 4.85, 15.76], [-3.19, 3.63, 16.73], [-3.69, 0.91, 16.73], [-4.59, 4.81, 17.49], [-2.29, 2.08, 17.49], [-1.4, 0.52, 18.24], [-0.9, 3.25, 18.24], [-3.19, 2.03, 19.22], [-3.69, 4.76, 19.22], [-4.59, 3.2, 19.97], [-2.29, 0.48, 19.97], [-1.41, 4.39, 20.72], [-0.86, 1.66, 20.71], [-3.22, 0.44, 21.67], [-3.71, 3.15, 21.69], [-4.69, 1.61, 22.51], [-2.43, 4.36, 22.36], [-1.36, 2.79, 23.08], [-0.96, 0.07, 23.16], [-3.18, 4.23, 24.12], [-3.65, 1.56, 24.14], [-4.43, 5.35, 25.04], [-2.15, 2.59, 24.67], [-1.24, 1.31, 25.69], [-1.1, 3.9, 25.62], [-7.84, 4.52, 6.83], [-8.21, 1.8, 6.83], [-8.95, 0.34, 7.64], [-7.11, 3.07, 7.64], [-5.98, 1.43, 8.28], [-5.49, 4.16, 8.28], [-7.81, 2.94, 9.31], [-8.25, 0.21, 9.31], [-0.11, 4.09, 9.99], [-6.77, 1.36, 9.99], [-5.97, 5.3, 10.78], [-5.5, 2.57, 10.78], [-7.77, 1.35, 11.75], [-8.28, 4.08, 11.75], [0.0, 2.55, 12.51], [-6.88, 5.28, 12.51], [-5.98, 3.73, 13.27], [-5.49, 1.0, 13.27], [-7.78, 5.24, 14.24], [-8.28, 2.51, 14.24], [0.0, 0.95, 15.0], [-6.88, 3.68, 15.0], [-5.98, 2.12, 15.76], [-5.49, 4.85, 15.76], [-7.78, 3.63, 16.73], [-8.28, 0.91, 16.73], [0.0, 4.81, 17.49], [-6.88, 2.08, 17.49], [-5.98, 0.52, 18.24], [-5.49, 3.25, 18.24], [-7.78, 2.03, 19.22], [-8.28, 4.76, 19.22], [0.0, 3.2, 19.97], [-6.88, 0.48, 19.97], [-6.0, 4.38, 20.76], [-5.5, 1.66, 20.74], [-7.76, 0.43, 21.73], [-8.26, 3.21, 21.73], [-8.99, 1.66, 22.47], [-6.84, 4.37, 22.57], [-6.01, 2.79, 23.25], [-5.46, 0.03, 23.17], [-7.81, 4.4, 24.4], [-8.29, 1.6, 24.22], [-0.29, 5.33, 24.79], [-6.78, 2.62, 25.13], [-5.92, 1.11, 25.53], [-5.5, 3.95, 25.65], [-1.62, 2.7, 44.24], [-1.22, 5.11, 44.4], [-6.09, 1.26, 44.05], [-7.9, 5.25, 43.81], [-8.56, 2.76, 43.81], [-5.92, 4.04, 43.51], [-5.04, 2.45, 43.33], [-3.41, 1.19, 43.49], [-3.29, 3.77, 42.96], [-2.22, 5.38, 42.76], [-1.1, 1.46, 42.28], [-0.83, 4.06, 41.94], [-8.62, 2.54, 41.93], [-7.7, 0.93, 41.77], [-5.11, 2.17, 41.51], [-5.39, 5.22, 41.45], [-7.44, 3.77, 41.21], [-2.81, 0.1, 40.84], [-2.78, 2.57, 40.71], [0.01, 5.26, 40.04], [-0.0, 2.25, 39.93], [-4.5, 4.03, 39.53], [-6.5, 2.55, 39.31], [-6.79, 0.14, 39.24], [-4.27, 1.4, 38.98], [-3.33, 5.26, 38.78], [-1.95, 3.74, 38.74], [-1.74, 1.0, 38.24], [-0.57, 2.53, 38.09], [-8.57, 4.07, 37.96], [-8.36, 1.33, 37.44], [-6.98, 5.27, 37.41], [-6.04, 3.67, 37.21], [-3.52, 4.93, 36.95], [-3.82, 2.53, 36.87], [-5.83, 1.02, 36.61], [-1.04, 2.84, 36.21], [-1.14, 5.27, 36.15], [-7.53, 2.53, 35.46], [-7.62, 4.96, 35.41], [-2.84, 1.32, 35.01], [-4.85, 5.27, 34.74], [-5.14, 2.87, 34.67], [-2.62, 4.13, 34.41], [-1.68, 2.53, 34.21], [-0.3, 1.01, 34.17], [-0.1, 3.73, 33.67], [-8.1, 5.26, 33.52], [-6.92, 1.34, 33.39], [-6.72, 4.06, 32.87], [-5.33, 2.54, 32.84], [-4.39, 0.94, 32.64], [-1.87, 2.19, 32.39], [-2.13, 5.21, 32.32], [-4.17, 3.76, 32.09], [-8.65, 0.12, 31.68], [-8.67, 2.55, 31.54], [-5.89, 5.23, 30.9], [-5.93, 2.29, 30.84], [-1.18, 4.02, 30.42], [-3.22, 2.43, 30.27], [-3.5, 0.02, 30.03], [-1.09, 1.37, 29.78], [-0.06, 5.27, 29.63], [-7.79, 3.82, 29.64], [-7.68, 1.06, 29.31], [-6.45, 2.42, 28.99], [-5.36, 4.05, 28.68], [-5.21, 1.23, 28.45], [-3.77, 4.93, 28.27], [-2.78, 3.42, 28.17], [-0.1, 5.1, 27.8], [-0.59, 2.6, 27.66], [-3.56, 0.19, 26.61], [-7.44, 2.7, 27.0], [-6.94, 5.24, 27.21]], "largest_force_eV_per_A": 0.056}, "notes_on_the_results": {"warnings": ["The joined cell has rearranged, moving an atom of O in La₄Ti₃O₁₂ by 1.6 Å, and another search could end elsewhere."]}, "run_times": ["structure search with the learned potential PET-MAD and D3 (172 atoms): 402 s on 16 vCPUs (AMD EPYC).", "r²SCAN+rVV10 potentials and edges of a bulk crystal in our DFT code, 2 runs (6 to 19 atoms): 4 to 8 s each on 16 vCPUs (AMD EPYC).", "HSE06 band edges of a bulk crystal in our DFT code (6 atoms): 6 s on 16 vCPUs (AMD EPYC).", "HSE06 band edges of a bulk crystal in our DFT code (19 atoms): 15 s on 60 vCPUs (AMD EPYC).", "r²SCAN+rVV10 relaxation of a slab in our DFT code, 3 runs (76 to 172 atoms): 54 to 407 s each on 16 vCPUs (AMD EPYC, Intel Xeon).", "r²SCAN+rVV10 single point of a slab in our DFT code, 3 runs (76 to 172 atoms): 23 to 126 s each on 16 vCPUs (AMD EPYC, Intel Xeon)."]}